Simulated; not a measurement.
{"material": "Pm-3m MgAu(110) on Cmc2₁ Si₂N₂O(010)", "family": "metals on semiconductors and insulators", "design": {"substrate": "Si2N2O", "film": "MgAu", "fit": 1}, "method": "One abrupt interface between two stoichiometric slabs in vacuum, at 0 K, with the film strained to the substrate. Indices are on the axes of each space group's standard setting. Each crystal was relaxed beforehand in r²SCAN+rVV10 in VASP. The learned potential PET-MAD ranked its faces and endings, and with D3 chose the arrangement, and but for magnetic metals and some other magnets set the film's thinning and inner displacements and each slab's far face, which DFT holds as they are. r²SCAN+rVV10 in our DFT code (PAW, 480 eV, dipole correction) relaxed up to 6 Å on each side of the interface, and the same atoms of each slab alone, for up to three pairs of endings. The values are those of the pair with the highest work of separation less the cost of its two cuts, which is the potential's less what the bare slabs gain in DFT. Band edges are those of the unstrained bulk crystals in HSE06, plus any spin–orbit shift from r²SCAN in VASP, lined up by the atoms' potentials in each slab's middle, and followed to the interface along any field there.", "check_against_measurements": {"summary": "The barriers were compared with published measurements on 249 pairs, whatever face was measured and with a pair's two barriers related by its measured gap, and were 0.45 eV off for electrons and 0.53 for holes (root mean square), with the largest misses on wide gaps. Their differences between two substrates under one metal beat predicting none, though for electrons only narrowly without the gaps of over 5 eV, but those between two metals on one substrate didn't: they were 0.44 eV off against 0.38, though 70% of those measured at 0.2 eV or more had the right sign. The works were compared with those of 62 pairs, mostly from liquid drops on ceramics or glass and then raised by 28% (the median by which the solid metals' calculated surface energies exceed their liquids' measured surface tensions), and were 0.76 J/m² too high on average, most of all on nitrides, SiC and diamond, and their differences were worse than predicting none (1.04 against 0.54 J/m²). The dipole is unchecked. Where two metals' barriers were calculated to differ by 0.65 eV or more, the measured difference was typically a third of that, so a ranking of metals is the calculation's, and may not hold in real contacts. The 25 electron barriers that were calculated at 0.6 eV or less, with 1.5 eV or more for holes, were 0.5 eV too low on average. About a fifth of the library was added after this comparison: most of its magnets, ordered alloys and semimetals, every crystal of over 24 atoms, and those with Pr, Nd or a noble gas. Eleven electron barriers with those metals, seven of them Cr's, were then 0.77 eV off, or 0.43 without Cr on BN, which was 2.2 eV too low. Three more were stopped unfinished.", "properties": {"electron barrier": {"bar": "missed, with an error in a change of substrate of 0.63 eV, against a bar of 0.40 and 1.31 for predicting no change", "least_change_taken_as_resolved": "0.65 eV"}, "hole barrier": {"bar": "missed, with an error in a change of substrate of 0.80 eV, against a bar of 0.40 and 1.71 for predicting no change", "least_change_taken_as_resolved": "0.8 eV"}}, "failed": {"a barrier's change between two metals on one substrate": "an error of 0.44 eV, against a bar of 0.40 and 0.38 for predicting no change", "work of separation": "an error in a change of 1.04 J/m², against a bar of 0.45 and 0.54 for predicting no change"}}, "known_limit": "Against measurements of liquid metals on crystals with a gap, this method's works of separation did worse than predicting no change. They are those of ideal, clean faces, and can be many times the measured ones, above all on diamond, SiC and nitrides.", "warnings": ["Nothing tests how far the two crystals would react in time, or whether this interface could be grown. Other faces, endings or oxygen contents can give very different values."], "caution": "Some of these results are doubtful; see the notes after them.", "substrate": {"formula": "Si2N2O", "space_group": "Cmc2_1", "lattice_lengths_A": [8.874, 5.489, 4.849], "face": "(010)", "cells_in_the_ending": 1, "outer_planes_before_relaxing": "Si₂N₂, O at 0.5 Å, O at 0.9 Å, Si₂N₂ at 1.3 Å", "on_the_relaxed_bare_face": "each element's outermost atom lies at a depth of 0.0 Å for N, 0.0 Å for O and 0.4 Å for Si", "hse06_gap_eV": 6.65, "r2scan_rvv10_gap_without_spin_orbit_coupling_eV": 5.54, "spin_orbit_coupling_included": false, "bare_ionisation_energy_eV": 7.92, "bare_electron_affinity_eV": 1.27}, "film": {"formula": "MgAu", "space_group": "Pm-3m", "lattice_lengths_A": [3.253, 3.253, 3.253], "face": "(110)", "cells_in_the_ending": 1, "outer_planes_before_relaxing": "MgAu, MgAu at 2.3 Å", "on_the_relaxed_bare_face": "each element's outermost atom lies at a depth of 0.0 Å for Mg and 0.2 Å for Au", "note": "The lattice lengths are the unstrained crystal's, and the bare levels the strained film's.", "bare_work_function_eV": 4.18}, "fit": "6 cells of MgAu(110) on 2 of Si₂N₂O(010), with [1-10] along [100], in 86.1 Å² and 200 atoms; the film is strained by −0.6% and −3.6% in the plane and +1.4% along its normal", "values": {"electron_barrier_eV": 3.42, "hole_barrier_eV": 3.23, "work_of_separation_J_per_m2": 1.79, "shortest_distance_across_A": 1.99, "interface_dipole_eV": -0.51}, "standard_errors": {}, "definitions": {"electron_barrier_eV": "The substrate's conduction edge less the Fermi level.", "hole_barrier_eV": "The Fermi level less the substrate's valence edge.", "work_of_separation_J_per_m2": "The energy to part the interface into two relaxed slabs, with the film still strained.", "shortest_distance_across_A": "The shortest distance between an atom of the substrate and one of the film.", "interface_dipole_eV": "How far joining raises the film's levels against the substrate's, from where a common vacuum level puts them."}, "search": ["the learned potential PET-MAD, with D3's dispersion, relaxed 32 placings of 2 pairs of endings, and has a work of separation of 1.92 J/m² for this one", "Si₂N₂O ends, before relaxing and in one cell of its face, in Si₂N₂, O at 0.5 Å, O at 0.9 Å, Si₂N₂ at 1.3 Å", "MgAu ends, before relaxing and in one cell of its face, in MgAu, MgAu at 2.3 Å"], "other_endings": ["in the same DFT with Si₂N₂O ending in O, Si₂N₂ at 0.4 Å, Si₂N₂ at 1.9 Å, O at 2.3 Å, which ranks 0.25 J/m² behind: electron barrier 4.34 eV, hole barrier 2.31 eV, dipole −0.92 eV and work of separation 1.74 J/m², with a bare ionisation energy of 7.41 eV for Si₂N₂O and Mg–O nearest across (its joined cell's furthest atom, of Mg, moved 1.05 Å)"], "bonding": "shortest distance across 1.99 Å (Mg–O, the film's atom first); contacts within 1.17 times their covalent radii and 0.7 Å of both atoms' shortest: Mg–O 4.6 per nm² at 1.99–2.26 Å, Mg–N 4.6 per nm² at 2.04–2.08 Å, Au–Si 4.6 per nm² at 2.37–2.47 Å", "structure": {"cell_A": [[0.0, 8.874, 0.0], [-9.698, 0.0, 0.0], [0.0, 0.0, 43.2]], "symbols": "N N Si Si O O Si Si N N N N Si Si O O Si Si N N N N Si Si O O Si Si N N N N Si Si O O Si Si N N N N Si Si O O Si Si N N N N Si Si O O Si Si N N N N Si Si O O Si Si N N N N Si Si O O Si Si N N N N Si Si O O Si Si N N N N Si Si O O Si Si N N N N Si Si O O Si Si N N N N Si Si O O Si Si N N N N Si Si O O Si Si N N N N Si Si O O Si Si N N Mg Au Mg Au Mg Au Mg Au Mg Au Mg Au Mg Au Mg Au Mg Au Mg Au Mg Au Mg Au Mg Au Mg Au Mg Au Mg Au Mg Au Mg Au Mg Au Mg Au Mg Au Mg Au Mg Au Mg Au Mg Au Mg Au Mg Au Mg Au Mg Au Mg Au", "substrate_atoms": 140, "positions_from_the_learned_potential_A": [[-1.7, 6.3, 6.89], [-1.7, 2.57, 6.89], [-0.2, 5.89, 7.25], [-0.2, 2.98, 7.25], [-4.43, 4.44, 6.88], [-2.32, 0.0, 7.79], [-2.41, 7.27, 8.05], [-2.41, 1.61, 8.06], [-4.08, 6.82, 8.27], [-4.08, 2.06, 8.27], [-1.68, 1.9, 9.64], [-1.68, 6.98, 9.64], [-0.0, 1.57, 9.77], [-0.0, 7.3, 9.77], [-4.54, 8.87, 10.01], [-2.18, 4.44, 10.51], [-2.42, 2.86, 10.85], [-2.42, 6.02, 10.85], [-4.1, 2.5, 11.01], [-4.1, 6.38, 11.01], [-1.68, 6.37, 12.37], [-1.68, 2.51, 12.37], [-0.0, 6.0, 12.52], [-0.0, 2.87, 12.52], [-4.59, 4.44, 12.86], [-2.17, 0.0, 13.26], [-2.43, 7.31, 13.6], [-2.43, 1.57, 13.6], [-4.1, 6.94, 13.75], [-4.1, 1.93, 13.75], [-1.68, 1.93, 15.12], [-1.68, 6.94, 15.12], [-0.0, 1.57, 15.26], [-0.0, 7.31, 15.26], [-4.59, 0.0, 15.6], [-2.17, 4.44, 16.01], [-2.43, 2.87, 16.35], [-2.43, 6.0, 16.35], [-4.1, 2.51, 16.5], [-4.1, 6.37, 16.5], [-1.68, 6.37, 17.86], [-1.68, 2.51, 17.86], [-0.0, 6.0, 18.01], [-0.0, 2.87, 18.01], [-4.59, 4.44, 18.35], [-2.17, 0.0, 18.75], [-2.43, 7.31, 19.09], [-2.43, 1.57, 19.09], [-4.1, 6.94, 19.24], [-4.1, 1.93, 19.24], [-1.68, 1.92, 20.61], [-1.68, 6.95, 20.61], [-9.7, 1.57, 20.75], [-9.7, 7.3, 20.75], [-4.58, 0.0, 21.12], [-2.08, 4.44, 21.58], [-2.41, 2.87, 21.84], [-2.41, 6.0, 21.84], [-4.12, 2.63, 21.91], [-4.11, 6.25, 21.91], [-1.66, 6.42, 23.37], [-1.66, 2.45, 23.37], [-9.67, 6.07, 23.5], [-9.68, 2.81, 23.49], [-4.53, 4.44, 24.02], [-1.95, 0.0, 24.67], [-2.47, 7.23, 24.68], [-2.48, 1.64, 24.68], [-4.14, 7.19, 24.49], [-4.14, 1.68, 24.49], [-6.55, 6.3, 6.89], [-6.55, 2.57, 6.89], [-5.05, 5.89, 7.25], [-5.05, 2.98, 7.25], [-9.28, 4.44, 6.88], [-7.17, 0.0, 7.79], [-7.26, 7.27, 8.05], [-7.26, 1.61, 8.06], [-8.93, 6.82, 8.27], [-8.93, 2.06, 8.27], [-6.53, 1.9, 9.64], [-6.53, 6.98, 9.64], [-4.85, 1.57, 9.77], [-4.85, 7.3, 9.77], [-9.39, 8.87, 10.01], [-7.03, 4.44, 10.51], [-7.27, 2.86, 10.85], [-7.27, 6.02, 10.85], [-8.95, 2.5, 11.01], [-8.95, 6.38, 11.01], [-6.52, 6.37, 12.37], [-6.52, 2.51, 12.37], [-4.85, 6.0, 12.52], [-4.85, 2.87, 12.52], [-9.44, 4.44, 12.86], [-7.02, 0.0, 13.26], [-7.27, 7.31, 13.6], [-7.27, 1.57, 13.6], [-8.95, 6.94, 13.75], [-8.95, 1.93, 13.75], [-6.52, 1.93, 15.12], [-6.52, 6.94, 15.12], [-4.85, 1.57, 15.26], [-4.85, 7.31, 15.26], [-9.44, 0.0, 15.6], [-7.02, 4.44, 16.01], [-7.27, 2.87, 16.35], [-7.27, 6.0, 16.35], [-8.95, 2.51, 16.5], [-8.95, 6.37, 16.5], [-6.52, 6.37, 17.86], [-6.52, 2.51, 17.86], [-4.85, 6.0, 18.01], [-4.85, 2.87, 18.01], [-9.44, 4.44, 18.35], [-7.02, 0.0, 18.75], [-7.27, 7.31, 19.09], [-7.27, 1.57, 19.09], [-8.95, 6.94, 19.24], [-8.95, 1.93, 19.24], [-6.53, 1.91, 20.62], [-6.53, 6.97, 20.62], [-4.84, 1.57, 20.75], [-4.84, 7.3, 20.75], [-9.44, 8.87, 21.13], [-6.98, 4.44, 21.45], [-7.27, 2.89, 21.82], [-7.27, 5.99, 21.82], [-8.97, 2.61, 21.94], [-8.97, 6.27, 21.94], [-6.52, 6.31, 23.35], [-6.52, 2.56, 23.35], [-4.83, 6.04, 23.47], [-4.83, 2.83, 23.47], [-9.56, 4.44, 24.05], [-6.79, 0.0, 24.43], [-7.23, 7.23, 24.65], [-7.23, 1.65, 24.65], [-8.92, 7.13, 24.57], [-8.92, 1.74, 24.57], [-7.47, 4.44, 36.32], [-9.09, 6.65, 36.08], [-7.47, 6.65, 33.87], [-9.09, 4.44, 33.89], [-7.47, 4.44, 31.56], [-9.09, 6.65, 31.56], [-7.39, 6.51, 29.3], [-9.29, 4.44, 29.12], [-7.61, 4.44, 26.94], [-9.18, 6.73, 27.25], [-7.47, 0.0, 36.32], [-9.09, 2.22, 36.08], [-7.47, 2.22, 33.87], [-9.09, 8.87, 33.89], [-7.47, 8.87, 31.56], [-9.09, 2.22, 31.56], [-7.38, 2.37, 29.3], [-9.1, 8.87, 29.31], [-7.4, 0.0, 27.3], [-9.18, 2.14, 27.24], [-1.01, 4.44, 36.32], [-2.62, 6.65, 36.08], [-1.01, 6.65, 33.87], [-2.63, 4.44, 33.89], [-1.01, 4.44, 31.56], [-2.62, 6.65, 31.56], [-1.12, 6.78, 29.34], [-2.58, 4.44, 29.1], [-0.8, 4.44, 26.03], [-2.35, 6.39, 26.92], [-1.01, 0.0, 36.32], [-2.62, 2.22, 36.08], [-1.01, 2.22, 33.87], [-2.63, 8.87, 33.89], [-1.01, 8.87, 31.56], [-2.62, 2.22, 31.56], [-1.12, 2.09, 29.34], [-2.75, 0.0, 28.26], [-0.07, 8.87, 25.29], [-2.35, 2.49, 26.92], [-4.24, 4.44, 36.32], [-5.86, 6.65, 36.08], [-4.24, 6.65, 33.87], [-5.86, 4.44, 33.89], [-4.24, 4.44, 31.56], [-5.86, 6.65, 31.56], [-4.18, 6.71, 29.14], [-5.53, 4.44, 28.61], [-4.17, 4.43, 26.14], [-6.12, 6.61, 26.77], [-4.24, 0.0, 36.32], [-5.86, 2.22, 36.08], [-4.24, 2.22, 33.87], [-5.86, 8.87, 33.89], [-4.24, 8.87, 31.56], [-5.86, 2.22, 31.56], [-4.19, 2.17, 29.14], [-5.78, 8.87, 29.34], [-4.9, 8.87, 25.34], [-6.12, 2.27, 26.77]], "relaxed_positions_A": [[-1.7, 6.3, 6.89], [-1.7, 2.57, 6.89], [-0.2, 5.89, 7.25], [-0.2, 2.98, 7.25], [-4.43, 4.44, 6.88], [-2.32, 0.0, 7.79], [-2.41, 7.27, 8.05], [-2.41, 1.61, 8.06], [-4.08, 6.82, 8.27], [-4.08, 2.06, 8.27], [-1.68, 1.9, 9.64], [-1.68, 6.98, 9.64], [-0.0, 1.57, 9.77], [-0.0, 7.3, 9.77], [-4.54, 8.87, 10.01], [-2.18, 4.44, 10.51], [-2.42, 2.86, 10.85], [-2.42, 6.02, 10.85], [-4.1, 2.5, 11.01], [-4.1, 6.38, 11.01], [-1.68, 6.37, 12.37], [-1.68, 2.51, 12.37], [-0.0, 6.0, 12.52], [-0.0, 2.87, 12.52], [-4.59, 4.44, 12.86], [-2.17, 0.0, 13.26], [-2.43, 7.31, 13.6], [-2.43, 1.57, 13.6], [-4.1, 6.94, 13.75], [-4.1, 1.93, 13.75], [-1.68, 1.93, 15.12], [-1.68, 6.94, 15.12], [-0.0, 1.57, 15.26], [-0.0, 7.31, 15.26], [-4.59, 0.0, 15.6], [-2.17, 4.44, 16.01], [-2.43, 2.87, 16.35], [-2.43, 6.0, 16.35], [-4.1, 2.51, 16.5], [-4.1, 6.37, 16.5], [-1.68, 6.37, 17.86], [-1.68, 2.51, 17.86], [-0.0, 6.0, 18.01], [-0.0, 2.87, 18.01], [-4.59, 4.44, 18.35], [-2.17, 0.0, 18.75], [-2.43, 7.31, 19.09], [-2.43, 1.57, 19.09], [-4.1, 6.94, 19.24], [-4.1, 1.93, 19.24], [-1.68, 1.92, 20.61], [-1.68, 6.95, 20.61], [-9.7, 1.57, 20.76], [-9.7, 7.3, 20.76], [-4.57, 0.0, 21.13], [-2.07, 4.44, 21.56], [-2.41, 2.87, 21.85], [-2.41, 6.0, 21.85], [-4.11, 2.62, 21.92], [-4.11, 6.25, 21.92], [-1.67, 6.42, 23.37], [-1.67, 2.45, 23.37], [-9.68, 6.06, 23.51], [-9.68, 2.81, 23.51], [-4.52, 4.44, 24.03], [-1.96, 0.0, 24.64], [-2.48, 7.23, 24.7], [-2.48, 1.65, 24.7], [-4.15, 7.18, 24.51], [-4.15, 1.7, 24.51], [-6.55, 6.3, 6.89], [-6.55, 2.57, 6.89], [-5.05, 5.89, 7.25], [-5.05, 2.98, 7.25], [-9.28, 4.44, 6.88], [-7.17, 0.0, 7.79], [-7.26, 7.27, 8.05], [-7.26, 1.61, 8.06], [-8.93, 6.82, 8.27], [-8.93, 2.06, 8.27], [-6.53, 1.9, 9.64], [-6.53, 6.98, 9.64], [-4.85, 1.57, 9.77], [-4.85, 7.3, 9.77], [-9.39, 8.87, 10.01], [-7.03, 4.44, 10.51], [-7.27, 2.86, 10.85], [-7.27, 6.02, 10.85], [-8.95, 2.5, 11.01], [-8.95, 6.38, 11.01], [-6.52, 6.37, 12.37], [-6.52, 2.51, 12.37], [-4.85, 6.0, 12.52], [-4.85, 2.87, 12.52], [-9.44, 4.44, 12.86], [-7.02, 0.0, 13.26], [-7.27, 7.31, 13.6], [-7.27, 1.57, 13.6], [-8.95, 6.94, 13.75], [-8.95, 1.93, 13.75], [-6.52, 1.93, 15.12], [-6.52, 6.94, 15.12], [-4.85, 1.57, 15.26], [-4.85, 7.31, 15.26], [-9.44, 0.0, 15.6], [-7.02, 4.44, 16.01], [-7.27, 2.87, 16.35], [-7.27, 6.0, 16.35], [-8.95, 2.51, 16.5], [-8.95, 6.37, 16.5], [-6.52, 6.37, 17.86], [-6.52, 2.51, 17.86], [-4.85, 6.0, 18.01], [-4.85, 2.87, 18.01], [-9.44, 4.44, 18.35], [-7.02, 0.0, 18.75], [-7.27, 7.31, 19.09], [-7.27, 1.57, 19.09], [-8.95, 6.94, 19.24], [-8.95, 1.93, 19.24], [-6.53, 1.91, 20.62], [-6.53, 6.97, 20.62], [-4.84, 1.57, 20.75], [-4.84, 7.3, 20.75], [-9.43, 8.87, 21.13], [-6.98, 4.44, 21.44], [-7.27, 2.89, 21.82], [-7.27, 5.99, 21.82], [-8.97, 2.6, 21.95], [-8.97, 6.28, 21.95], [-6.52, 6.31, 23.35], [-6.52, 2.56, 23.35], [-4.83, 6.04, 23.48], [-4.83, 2.84, 23.48], [-9.56, 4.44, 24.06], [-6.83, 0.0, 24.39], [-7.23, 7.23, 24.66], [-7.23, 1.65, 24.66], [-8.93, 7.12, 24.6], [-8.93, 1.76, 24.6], [-7.47, 4.44, 36.33], [-9.08, 6.66, 36.09], [-7.47, 6.66, 33.87], [-9.09, 4.44, 33.89], [-7.47, 4.44, 31.56], [-9.08, 6.66, 31.56], [-7.4, 6.5, 29.29], [-9.31, 4.44, 29.1], [-7.59, 4.44, 26.89], [-9.18, 6.71, 27.21], [-7.47, 0.0, 36.33], [-9.08, 2.22, 36.09], [-7.47, 2.22, 33.87], [-9.09, 8.87, 33.89], [-7.47, 8.87, 31.56], [-9.08, 2.22, 31.56], [-7.4, 2.38, 29.29], [-9.06, 8.87, 29.3], [-7.37, 0.0, 27.29], [-9.18, 2.16, 27.21], [-1.0, 4.44, 36.33], [-2.62, 6.66, 36.09], [-1.0, 6.66, 33.87], [-2.62, 4.44, 33.89], [-1.0, 4.44, 31.56], [-2.62, 6.66, 31.56], [-1.1, 6.79, 29.33], [-2.6, 4.44, 29.06], [-0.8, 4.44, 26.11], [-2.36, 6.41, 26.92], [-1.0, 0.0, 36.33], [-2.62, 2.22, 36.09], [-1.0, 2.22, 33.87], [-2.62, 8.87, 33.89], [-1.0, 8.87, 31.56], [-2.62, 2.22, 31.56], [-1.1, 2.09, 29.33], [-2.73, 0.0, 28.3], [-0.08, 8.87, 25.31], [-2.35, 2.47, 26.92], [-4.24, 4.44, 36.33], [-5.85, 6.66, 36.09], [-4.24, 6.66, 33.87], [-5.85, 4.44, 33.89], [-4.23, 4.44, 31.56], [-5.85, 6.66, 31.56], [-4.2, 6.71, 29.11], [-5.57, 4.44, 28.64], [-4.19, 4.44, 26.21], [-6.09, 6.61, 26.76], [-4.24, 0.0, 36.33], [-5.85, 2.22, 36.09], [-4.24, 2.22, 33.87], [-5.85, 8.87, 33.89], [-4.23, 8.87, 31.56], [-5.85, 2.22, 31.56], [-4.2, 2.17, 29.11], [-5.79, 8.87, 29.34], [-4.94, 8.87, 25.32], [-6.09, 2.26, 26.76]], "largest_force_eV_per_A": 0.067}, "notes_on_the_results": {"warnings": ["The joined cell has rearranged, moving an atom of Mg in MgAu by 1.8 Å, and another search could end elsewhere.", "The crystals have begun to react or mix, and the values include that. These atoms have lost at least half of their shortest bonds to their own crystal, and are bonded to the other: 1 Mg of MgAu (from Au to O) and 1 Mg of MgAu (from Au to N)."]}, "run_times": ["structure search with the learned potential PET-MAD and D3 (200 atoms): 1,074 s on 16 vCPUs (AMD EPYC).", "r²SCAN+rVV10 potentials and edges of a bulk crystal in our DFT code (10 atoms): 12 s on 16 vCPUs (AMD EPYC).", "HSE06 band edges of a bulk crystal in our DFT code (10 atoms): 7 s on 16 vCPUs (AMD EPYC).", "r²SCAN+rVV10 relaxation of a slab in our DFT code, 5 runs (60 to 200 atoms): 58 to 1,073 s each on 16 vCPUs (AMD EPYC, Intel Xeon).", "r²SCAN+rVV10 single point of a slab in our DFT code, 5 runs (60 to 200 atoms): 84 to 651 s each on 16 vCPUs (AMD EPYC, Intel Xeon)."]}